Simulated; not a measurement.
{"formula": "Ag6TaNbTe8", "space_group": "P-4m2", "property": "Bader charges", "method": {"name": "r²SCAN+rVV10, with Bader's analysis of the density", "program": "our DFT code", "known_error": "In our tests on over 100 crystals, our DFT code's and VASP's mean charges of an element differed by 0.01 e in the median, and by about 0.3 e at most, in perchlorates, where our DFT code's match a calculation with all the electrons."}, "notes": ["A Bader charge is not an oxidation state: in a salt it's usually smaller, and in an alloy it also counts how the atoms share the space.", "Our own script averages the atoms' charges, and gives any maximum of the density on a bond between two like atoms of a non-metal or metalloid to those atoms.", "The values leave out spin–orbit coupling.", "The remaining notes are on the crystal's structure and ground state.", "r²SCAN+rVV10 puts Cu's and Ag's filled d levels too high, so such a compound's gap is typically 0.6 to 1.1 eV too narrow, and can close."], "structure": {"cell": {"a": 8.978, "c": 6.342}, "sites": [["Ag", "1a", 0, 0, 0], ["Ag", "1b", 0.5, 0.5, 0], ["Ag", "4i", 0.2494, 0.2494, 0.5], ["Ta", "1c", 0.5, 0.5, 0.5], ["Nb", "1d", 0, 0, 0.5], ["Te", "4j", 0.2461, 0, 0.2536], ["Te", "4k", 0.2545, 0.5, 0.2548]], "relaxed_in": "r²SCAN+rVV10", "starting_structure": "a guess, made by putting other elements into another crystal's structure, and relaxing or resizing it with learned potentials"}, "values": {"mean_charges_e": {"Ag": 0.04, "Ta": 1.4, "Nb": 1.32, "Te": -0.37}, "mean_basin_volumes_Å3": {"Ag": 23.6, "Ta": 17.6, "Nb": 17.0, "Te": 41.8}}, "ground_state": {"method": "r²SCAN+rVV10", "program": "our DFT code", "energy_above_hull_meV_per_atom": 6, "magnetic_order": "none"}, "run_times": {"this_property": ["Our DFT code, r²SCAN+rVV10 single point with Bader charges (16 atoms, 72 k-points): 58 s on 4 vCPUs (AMD EPYC)."]}}